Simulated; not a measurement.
{"series": "The 180° wall on (10-10), the zigzag inversion boundary IDB*, in AlN, with Zn in place of Al, with a charge of −1, at (0.333, 0.667, 0) of the non-polar parent's cell", "what_changes": "the cell's width", "about": "These values are gathered from the members' own records, and the series may have further members that aren't given here. A pair of members is compared in the methods that have both. The methods disagree on it if two put it in opposite orders, each by more than any stated margin, and it's otherwise too close to tell if one is within that margin. Signs are counted likewise. A percentage is null where the mean size is within the margin. Agreement between methods doesn't show that they're right.", "quantities": [{"quantity": "the defect's binding energy to the wall, in eV", "methods_and_checks": ["Plane-wave PAW DFT at 0 K in the DFT code. The structures are r²SCAN+rVV10's, and the other methods are single points on those, scaled to their own lattices. No measured binding energy was found. In cells of 1.5 to 2.25 times the area, those of 54 cases in wurtzites changed on average by 7% of their mean size (one more took another form), three in PbTiO₃ by 27% and nine in HfO₂ by 23%."], "members": [{"member": "one defect to 93 Å²", "r²SCAN+rVV10": 0.049, "r²SCAN": 0.047, "PBEsol": 0.052, "LDA": 0.05, "HSE06": 0.053}, {"member": "one defect to 185 Å²", "r²SCAN+rVV10": 0.049, "r²SCAN": 0.047, "PBEsol": 0.053, "LDA": 0.05, "HSE06": 0.053}], "agreement": {"margin": 0.02, "all methods": {"on_each_member's_sign": {"agree": 2, "disagree": 0}, "on_each_pair's_order": {"agree": 0, "disagree": 0, "too_close_to_tell": 1}}, "r²SCAN against r²SCAN+rVV10": {"on_each_member's_sign": {"agree": 2, "disagree": 0}, "on_each_pair's_order": {"agree": 0, "disagree": 0, "too_close_to_tell": 1}, "mean_difference": -0.002, "mean_absolute_difference_as_percent_of_the_mean_size": 4.1, "mean_absolute_difference_in_changes_between_members_as_percent_of_their_mean_size": null}, "PBEsol against r²SCAN+rVV10": {"on_each_member's_sign": {"agree": 2, "disagree": 0}, "on_each_pair's_order": {"agree": 0, "disagree": 0, "too_close_to_tell": 1}, "mean_difference": 0.0035, "mean_absolute_difference_as_percent_of_the_mean_size": 7.1, "mean_absolute_difference_in_changes_between_members_as_percent_of_their_mean_size": null}, "LDA against r²SCAN+rVV10": {"on_each_member's_sign": {"agree": 2, "disagree": 0}, "on_each_pair's_order": {"agree": 0, "disagree": 0, "too_close_to_tell": 1}, "mean_difference": 0.001, "mean_absolute_difference_as_percent_of_the_mean_size": 2.0, "mean_absolute_difference_in_changes_between_members_as_percent_of_their_mean_size": null}, "HSE06 against r²SCAN+rVV10": {"on_each_member's_sign": {"agree": 2, "disagree": 0}, "on_each_pair's_order": {"agree": 0, "disagree": 0, "too_close_to_tell": 1}, "mean_difference": 0.004, "mean_absolute_difference_as_percent_of_the_mean_size": 8.2, "mean_absolute_difference_in_changes_between_members_as_percent_of_their_mean_size": null}}}, {"quantity": "the barrier of the step through the defect, as the mean of its two directions, less the clean wall's, in eV", "methods_and_checks": ["Plane-wave PAW DFT at 0 K in the DFT code. The structures are r²SCAN+rVV10's, and the other methods are single points on those, scaled to their own lattices. These barriers are for a periodic cell, and none has been checked against a measurement. In AlN eight defects' effects on one changed by 100% of their mean size, on average, in a cell of twice the area. The wall was held flat, so that all the rows of atoms in one plane reverse together. A wall that moves row by row meets lower barriers."], "members": [{"member": "one defect to 93 Å²", "r²SCAN+rVV10": 0.025, "r²SCAN": 0.032, "PBEsol": 0.024, "LDA": 0.009, "HSE06": 0.046}, {"member": "one defect to 185 Å²", "r²SCAN+rVV10": -0.274, "r²SCAN": -0.266, "PBEsol": -0.26, "LDA": -0.278, "HSE06": -0.251}], "agreement": {"margin": 0.02, "all methods": {"on_each_member's_sign": {"agree": 1, "disagree": 0, "too_close_to_tell": 1}, "on_each_pair's_order": {"agree": 1, "disagree": 0}}, "r²SCAN against r²SCAN+rVV10": {"on_each_member's_sign": {"agree": 2, "disagree": 0}, "on_each_pair's_order": {"agree": 1, "disagree": 0}, "mean_difference": 0.0075, "mean_absolute_difference_as_percent_of_the_mean_size": 5.0, "mean_absolute_difference_in_changes_between_members_as_percent_of_their_mean_size": 0.3}, "PBEsol against r²SCAN+rVV10": {"on_each_member's_sign": {"agree": 2, "disagree": 0}, "on_each_pair's_order": {"agree": 1, "disagree": 0}, "mean_difference": 0.0065, "mean_absolute_difference_as_percent_of_the_mean_size": 5.0, "mean_absolute_difference_in_changes_between_members_as_percent_of_their_mean_size": 5.0}, "LDA against r²SCAN+rVV10": {"on_each_member's_sign": {"agree": 1, "disagree": 0, "too_close_to_tell": 1}, "on_each_pair's_order": {"agree": 1, "disagree": 0}, "mean_difference": -0.01, "mean_absolute_difference_as_percent_of_the_mean_size": 6.7, "mean_absolute_difference_in_changes_between_members_as_percent_of_their_mean_size": 4.0}, "HSE06 against r²SCAN+rVV10": {"on_each_member's_sign": {"agree": 2, "disagree": 0}, "on_each_pair's_order": {"agree": 1, "disagree": 0}, "mean_difference": 0.022, "mean_absolute_difference_as_percent_of_the_mean_size": 14.7, "mean_absolute_difference_in_changes_between_members_as_percent_of_their_mean_size": 0.7}}}, {"quantity": "the highest climb to pass the defect, in the harder direction, less the clean wall's barrier, in eV", "methods_and_checks": ["Plane-wave PAW DFT at 0 K in the DFT code. The structures are r²SCAN+rVV10's, and the other methods are single points on those, scaled to their own lattices. These barriers are for a periodic cell, and none has been checked against a measurement. In AlN eight defects' effects on one changed by 100% of their mean size, on average, in a cell of twice the area. The wall was held flat, so that all the rows of atoms in one plane reverse together. A wall that moves row by row meets lower barriers."], "members": [{"member": "one defect to 93 Å²", "r²SCAN+rVV10": 0.149, "r²SCAN": 0.147, "PBEsol": 0.146, "LDA": 0.136, "HSE06": 0.159}, {"member": "one defect to 185 Å²", "r²SCAN+rVV10": 0.109, "r²SCAN": 0.102, "PBEsol": 0.106, "LDA": 0.105, "HSE06": 0.102}], "agreement": {"margin": 0.02, "all methods": {"on_each_member's_sign": {"agree": 2, "disagree": 0}, "on_each_pair's_order": {"agree": 1, "disagree": 0}}, "r²SCAN against r²SCAN+rVV10": {"on_each_member's_sign": {"agree": 2, "disagree": 0}, "on_each_pair's_order": {"agree": 1, "disagree": 0}, "mean_difference": -0.0045, "mean_absolute_difference_as_percent_of_the_mean_size": 3.5, "mean_absolute_difference_in_changes_between_members_as_percent_of_their_mean_size": 12.5}, "PBEsol against r²SCAN+rVV10": {"on_each_member's_sign": {"agree": 2, "disagree": 0}, "on_each_pair's_order": {"agree": 1, "disagree": 0}, "mean_difference": -0.003, "mean_absolute_difference_as_percent_of_the_mean_size": 2.3, "mean_absolute_difference_in_changes_between_members_as_percent_of_their_mean_size": 0.0}, "LDA against r²SCAN+rVV10": {"on_each_member's_sign": {"agree": 2, "disagree": 0}, "on_each_pair's_order": {"agree": 1, "disagree": 0}, "mean_difference": -0.0085, "mean_absolute_difference_as_percent_of_the_mean_size": 6.6, "mean_absolute_difference_in_changes_between_members_as_percent_of_their_mean_size": 22.5}, "HSE06 against r²SCAN+rVV10": {"on_each_member's_sign": {"agree": 2, "disagree": 0}, "on_each_pair's_order": {"agree": 1, "disagree": 0}, "mean_difference": 0.0015, "mean_absolute_difference_as_percent_of_the_mean_size": 6.6, "mean_absolute_difference_in_changes_between_members_as_percent_of_their_mean_size": 42.5}}}]}